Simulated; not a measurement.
{"series": "Pairs of an interstitial N with a defect on a site of Ga in wurtzite GaN, at the charge 0", "what_changes": "the partner", "about": "These values are gathered from the members' own records, and the series may have further members that aren't given here. A pair of members is compared in the methods that have both. The methods disagree on it if two put it in opposite orders, each by more than any stated margin, and it's otherwise too close to tell if one is within that margin. Signs are counted likewise. A percentage is null where the mean size is within the margin. Agreement between methods doesn't show that they're right.", "quantities": [{"quantity": "the relaxation volume, in Å³", "methods_and_checks": ["Plane-wave PAW DFT, from supercells' stresses, with each method on its own lattice. Against measurements, and as a share of their mean size, HSE06 missed the volumes of 12 dopants in Si, Ge, GaAs and diamond by 20% on average, the pressure shifts of 16 levels in Si, Ge, GaAs and InP by 19%, and the traceless dipoles of 6 defects in Si and diamond by 26%, with every clear sign right. Most of those levels' shifts are largely the band's own. No other host was checked, and so no oxide or nitride."], "members": [{"member": "Al on a site of Ga", "HSE06": 8.8, "DD-r²SCAN": 8.7, "r²SCAN": 8.9}, {"member": "B on a site of Ga", "HSE06": -1.7, "DD-r²SCAN": -1.5, "r²SCAN": -1.4}, {"member": "Fe on a site of Ga", "HSE06": 10.7, "DD-r²SCAN": 10.7, "r²SCAN": 10.4}, {"member": "Ge on a site of Ga", "HSE06": 10.9, "DD-r²SCAN": 10.8, "r²SCAN": 11.3}, {"member": "Mn on a site of Ga", "HSE06": 12.0, "DD-r²SCAN": 12.2, "r²SCAN": 11.0}, {"member": "Sc on a site of Ga", "HSE06": 15.8, "DD-r²SCAN": 15.7, "r²SCAN": 16.0}, {"member": "Si on a site of Ga", "HSE06": 6.6, "DD-r²SCAN": 6.6, "r²SCAN": 6.9}, {"member": "Sn on a site of Ga", "HSE06": 17.4, "DD-r²SCAN": 17.2, "r²SCAN": 17.9}], "agreement": {"margin": 0.7, "all methods": {"on_each_member's_sign": {"agree": 8, "disagree": 0}, "on_each_pair's_order": {"agree": 25, "disagree": 0, "too_close_to_tell": 3}}, "DD-r²SCAN against HSE06": {"on_each_member's_sign": {"agree": 8, "disagree": 0}, "on_each_pair's_order": {"agree": 27, "disagree": 0, "too_close_to_tell": 1}, "mean_difference": -0.0125, "mean_absolute_difference_as_percent_of_the_mean_size": 1.1, "mean_absolute_difference_in_changes_between_members_as_percent_of_their_mean_size": 2.5}, "r²SCAN against HSE06": {"on_each_member's_sign": {"agree": 8, "disagree": 0}, "on_each_pair's_order": {"agree": 25, "disagree": 0, "too_close_to_tell": 3}, "mean_difference": 0.0625, "mean_absolute_difference_as_percent_of_the_mean_size": 3.7, "mean_absolute_difference_in_changes_between_members_as_percent_of_their_mean_size": 7.8}}}]}